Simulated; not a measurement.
{"material": "Cmc2₁ Ag₂GeS₃(100) on P6₁ In₂Se₃(10-10)", "family": "junctions of semiconductors and insulators", "design": {"substrate": "In2Se3", "film": "Ag2GeS3", "fit": 1}, "method": "One abrupt interface between two stoichiometric slabs in vacuum, at 0 K, with the film strained to the substrate. Indices are on the axes of each space group's standard setting. Each crystal was relaxed beforehand in r²SCAN+rVV10 in VASP. The learned potential PET-MAD ranked its faces and endings, and with D3 chose the arrangement, and but for magnetic metals and some other magnets set the film's thinning and inner displacements and each slab's far face, which DFT holds as they are. r²SCAN+rVV10 in our DFT code (PAW, 480 eV, dipole correction) relaxed up to 6 Å on each side of the interface, and the same atoms of each slab alone, for up to three pairs of endings. The values are those of the pair with the highest work of separation less the cost of its two cuts, which is the potential's less what the bare slabs gain in DFT. Band edges are those of the unstrained bulk crystals in HSE06, plus any spin–orbit shift from r²SCAN in VASP, lined up by the atoms' potentials in each slab's middle, and followed to the interface along any field there.", "check_against_measurements": {"summary": "The valence offsets were compared with published measurements on 103 pairs, whatever face was measured, and the conduction offsets on 40, many of them derived from measured gaps. They were 0.91 and 0.93 eV off (root mean square). Half of the valence offsets were within 0.38 eV, but 19 missed by over 1 eV, and the worst by 3.9 eV. Sorted afterwards, those with a face that is said to be made neutral by a partly filled plane, or with a warning of a field, did no better than predicting no change, and those with a gap of over 6 eV were about 1.2 eV off. The work and the dipole are unchecked. About a fifth of the library was added after this comparison: most of its magnets, ordered alloys and semimetals, every crystal of over 24 atoms, and those with Pr, Nd or a noble gas.", "properties": {"valence offset": {"bar": "missed, with a mean error in a change of 0.92 eV, against a bar of 0.35 and 1.76 for predicting no change", "least_change_taken_as_resolved": "0.95 eV"}, "conduction offset": {"bar": "missed, with a mean error in a change of 0.70 eV, against a bar of 0.35 and 1.42 for predicting no change", "least_change_taken_as_resolved": "0.95 eV"}}}, "warnings": ["Only those faces of In₂Se₃ that have small cells were tried, so it may have one of lower energy.", "Nothing tests how far the two crystals would react in time, or whether this interface could be grown. Other faces, endings or oxygen contents can give very different values."], "substrate": {"formula": "In2Se3", "space_group": "P6_1", "lattice_lengths_A": [7.203, 7.203, 19.316], "face": "(10-10)", "cells_in_the_ending": 1, "outer_planes_before_relaxing": "In₂Se₄, In₂Se₂ at 0.4 Å, Se₃ at 2.0 Å, In₄Se at 2.3 Å", "on_the_relaxed_bare_face": "each element's outermost atom lies at a depth of 0.0 Å for Se and 1.0 Å for In", "hse06_gap_eV": 1.86, "r2scan_rvv10_gap_without_spin_orbit_coupling_eV": 1.48, "spin_orbit_coupling_included": true, "bare_ionisation_energy_eV": 6.36, "bare_electron_affinity_eV": 4.5}, "film": {"formula": "Ag2GeS3", "space_group": "Cmc2_1", "lattice_lengths_A": [11.71, 6.995, 6.43], "face": "(100)", "cells_in_the_ending": 1, "outer_planes_before_relaxing": "Ag₂S₂, Ge₂S₂ at 1.8 Å", "on_the_relaxed_bare_face": "each element's outermost atom lies at a depth of 0.0 Å for S, 0.7 Å for Ag and 1.9 Å for Ge", "note": "The lattice lengths are the unstrained crystal's, and the bare levels the strained film's.", "hse06_gap_eV": 1.62, "r2scan_rvv10_gap_without_spin_orbit_coupling_eV": 0.92, "spin_orbit_coupling_included": true, "bare_ionisation_energy_eV": 6.25, "bare_electron_affinity_eV": 4.63}, "fit": "3 cells of Ag₂GeS₃(100) on 1 of In₂Se₃(10-10), with [010] along [1-210], in 139.1 Å² and 264 atoms; the film is strained by +3.0% and +0.1% in the plane and −2.4% along its normal", "values": {"valence_offset_eV": -0.21, "conduction_offset_eV": -0.45, "work_of_separation_J_per_m2": 0.6, "shortest_distance_across_A": 2.58, "interface_dipole_eV": -0.31, "alignment": "staggered (type II), with the lower conduction edge in Ag₂GeS₃ and the higher valence edge in In₂Se₃"}, "standard_errors": {}, "definitions": {"valence_offset_eV": "The film's valence edge less the substrate's.", "conduction_offset_eV": "The film's conduction edge less the substrate's.", "work_of_separation_J_per_m2": "The energy to part the interface into two relaxed slabs, with the film still strained.", "shortest_distance_across_A": "The shortest distance between an atom of the substrate and one of the film.", "interface_dipole_eV": "How far joining raises the film's levels against the substrate's, from where a common vacuum level puts them."}, "search": ["the learned potential PET-MAD, with D3's dispersion, relaxed 64 placings of 2 pairs of endings, and has a work of separation of 0.60 J/m² for this one", "In₂Se₃ ends, before relaxing and in one cell of its face, in In₂Se₄, In₂Se₂ at 0.4 Å, Se₃ at 2.0 Å, In₄Se at 2.3 Å", "Ag₂GeS₃ ends, before relaxing and in one cell of its face, in Ag₂S₂, Ge₂S₂ at 1.8 Å"], "other_endings": ["in the same DFT with In₂Se₃ ending in Se₂, In₂Se at 0.5 Å, In₂Se₂ at 2.3 Å, In₂Se₄ at 2.6 Å (the cut goes through a plane of Se₃, and leaves it partly filled, with Se₂), which ranks 0.24 J/m² behind: valence offset −0.54 eV, conduction offset −0.78 eV, dipole −0.20 eV and work of separation 0.38 J/m², with a bare ionisation energy of 5.92 eV for In₂Se₃ and S–In nearest across (its joined cell's furthest atom, of Se, moved 0.70 Å)"], "bonding": "shortest distance across 2.58 Å (S–In, the film's atom first); contacts within 1.17 times their covalent radii and 0.7 Å of both atoms' shortest: S–In 2.9 per nm² at 2.58–2.68 Å, Ag–Se 4.3 per nm² at 2.60–2.67 Å", "structure": {"cell_A": [[7.203, 0.0, 0.0], [0.0, 19.316, 0.0], [0.0, 0.0, 60.48]], "symbols": "Se Se Se In Se In In In Se Se Se Se Se In In In In Se Se Se Se Se In In In Se In Se Se Se Se Se Se In Se In In In Se Se Se Se Se In In In In Se Se Se Se Se In In In Se In Se Se Se Se Se Se In Se In In In Se Se Se Se Se In In In In Se Se Se Se Se In In In Se In Se Se Se Se Se Se In Se In In In Se Se Se Se Se In In In In Se Se Se Se Se In In In Se In Se Se Se S S Ag Ag Ge Ge S S Ag Ag S S S S Ag Ag Ge Ge S S Ag Ag S S S S Ag Ag Ge Ge S S Ag Ag S S S S Ag Ag Ge Ge S S Ag Ag S S S S Ag Ag Ge Ge S S Ag Ag S S S S Ag Ag Ge Ge S S Ag Ag S S S S Ag Ag Ge Ge S S Ag Ag S S S S Ag Ag Ge Ge S S Ag Ag S S S S Ag Ag Ge Ge S S Ag Ag S S S S Ag Ag Ge Ge S S Ag Ag S S S S Ag Ag Ge Ge S S Ag Ag S S S S Ag Ag Ge Ge S S Ag Ag S S", "substrate_atoms": 120, "positions_from_the_learned_potential_A": [[2.48, 18.68, 7.47], [4.63, 10.37, 7.32], [2.42, 6.29, 7.33], [2.98, 3.97, 7.99], [5.3, 15.63, 7.62], [4.66, 0.6, 8.06], [4.36, 12.81, 8.04], [2.75, 16.02, 8.16], [5.07, 2.86, 7.06], [2.02, 13.69, 7.46], [5.8, 6.84, 9.23], [1.23, 9.59, 9.42], [1.25, 2.77, 9.47], [1.19, 6.95, 9.5], [5.76, 9.68, 9.5], [1.43, 19.25, 9.87], [6.25, 16.29, 9.87], [6.12, 12.7, 9.99], [5.99, 19.05, 10.03], [1.54, 16.51, 10.44], [5.13, 3.63, 11.43], [2.16, 12.81, 11.61], [4.76, 6.54, 11.6], [2.56, 3.28, 11.71], [2.27, 10.16, 11.72], [2.17, 6.09, 11.76], [4.66, 13.39, 11.92], [4.6, 16.05, 11.87], [2.92, 0.42, 11.94], [4.71, 9.37, 11.92], [6.08, 18.99, 13.69], [0.73, 10.05, 13.8], [6.27, 6.39, 13.82], [6.08, 3.75, 13.84], [1.41, 15.77, 13.86], [1.29, 0.53, 13.93], [1.05, 12.89, 14.01], [6.03, 16.11, 14.08], [1.4, 3.17, 14.09], [5.69, 13.27, 14.26], [2.24, 6.83, 15.52], [4.87, 9.61, 15.7], [4.67, 2.9, 15.81], [4.79, 6.97, 15.88], [2.23, 9.67, 15.9], [4.98, 0.01, 16.04], [2.41, 16.63, 16.07], [2.53, 12.55, 16.14], [2.33, 19.27, 16.24], [4.96, 16.49, 16.42], [1.51, 3.61, 17.69], [5.8, 12.83, 17.86], [1.17, 6.45, 17.86], [6.15, 3.23, 17.93], [5.92, 10.19, 18.01], [5.79, 6.12, 18.08], [1.12, 13.41, 18.1], [0.93, 16.05, 18.13], [6.48, 0.39, 18.14], [1.12, 9.34, 18.25], [2.48, 18.99, 19.93], [4.33, 10.05, 20.04], [2.67, 6.39, 20.05], [2.48, 3.75, 20.08], [5.01, 15.77, 20.1], [4.89, 0.53, 20.17], [4.65, 12.89, 20.25], [2.43, 16.11, 20.32], [5.0, 3.17, 20.32], [2.09, 13.27, 20.5], [5.84, 6.83, 21.76], [1.27, 9.61, 21.94], [1.07, 2.9, 22.04], [1.19, 6.97, 22.11], [5.83, 9.67, 22.14], [1.38, 0.01, 22.28], [6.01, 16.63, 22.3], [6.14, 12.55, 22.37], [5.93, 19.27, 22.48], [1.36, 16.49, 22.66], [5.12, 3.61, 23.92], [2.2, 12.83, 24.09], [4.77, 6.45, 24.1], [2.55, 3.23, 24.17], [2.31, 10.19, 24.25], [2.19, 6.12, 24.32], [4.72, 13.41, 24.34], [4.53, 16.05, 24.36], [2.87, 0.39, 24.38], [4.73, 9.34, 24.49], [6.09, 18.97, 26.09], [0.73, 10.06, 26.27], [6.26, 6.4, 26.3], [6.08, 3.75, 26.32], [1.41, 15.75, 26.27], [1.27, 0.54, 26.4], [1.05, 12.92, 26.48], [6.04, 16.1, 26.54], [1.41, 3.17, 26.54], [5.68, 13.25, 26.72], [2.23, 6.9, 28.0], [4.87, 9.66, 28.26], [4.73, 2.88, 28.31], [4.78, 7.03, 28.33], [2.23, 9.76, 28.37], [4.97, 19.3, 28.42], [2.38, 16.61, 28.5], [2.48, 12.58, 28.64], [2.34, 19.25, 28.67], [4.93, 16.45, 28.84], [1.6, 3.57, 30.16], [5.73, 12.95, 30.37], [1.14, 6.17, 30.25], [6.39, 2.77, 30.36], [5.99, 10.44, 30.48], [5.75, 5.97, 30.44], [0.99, 13.64, 30.48], [1.03, 16.16, 30.61], [6.35, 0.17, 30.57], [1.06, 9.23, 30.64], [5.7, 19.27, 53.42], [1.46, 16.06, 53.42], [6.48, 17.0, 52.76], [0.68, 13.79, 52.75], [2.46, 16.6, 51.57], [4.7, 0.5, 51.57], [2.59, 18.93, 51.53], [4.57, 15.71, 51.52], [0.92, 13.58, 49.77], [6.24, 16.79, 49.76], [1.42, 16.06, 49.72], [5.75, 19.27, 49.72], [2.18, 19.3, 47.64], [4.97, 16.06, 47.64], [2.58, 16.8, 47.51], [4.58, 13.54, 47.51], [6.02, 16.58, 45.81], [1.12, 0.51, 45.81], [6.21, 18.92, 45.81], [0.94, 15.71, 45.81], [4.58, 13.55, 44.11], [2.58, 16.8, 44.1], [4.98, 16.07, 43.98], [2.18, 19.29, 43.99], [5.78, 19.3, 41.92], [1.37, 16.06, 41.92], [6.18, 16.8, 41.8], [0.98, 13.54, 41.79], [2.42, 16.58, 40.09], [4.72, 0.51, 40.09], [2.61, 18.92, 40.09], [4.54, 15.71, 40.09], [0.98, 13.55, 38.39], [6.18, 16.8, 38.38], [1.38, 16.07, 38.26], [5.78, 19.29, 38.27], [2.21, 19.27, 36.21], [5.0, 16.07, 36.21], [2.61, 16.77, 36.06], [4.55, 13.6, 36.08], [6.01, 16.63, 34.36], [1.16, 0.45, 34.36], [6.23, 18.94, 34.47], [0.95, 15.75, 34.37], [4.66, 13.74, 32.73], [2.7, 17.0, 32.59], [5.03, 16.18, 32.49], [2.09, 0.14, 32.45], [5.7, 12.83, 53.42], [1.46, 9.62, 53.42], [6.48, 10.56, 52.76], [0.68, 7.35, 52.75], [2.46, 10.16, 51.57], [4.7, 13.38, 51.57], [2.59, 12.49, 51.53], [4.57, 9.27, 51.52], [0.92, 7.14, 49.77], [6.24, 10.35, 49.76], [1.42, 9.62, 49.72], [5.75, 12.83, 49.72], [2.18, 12.86, 47.64], [4.97, 9.62, 47.64], [2.58, 10.36, 47.51], [4.58, 7.11, 47.51], [6.02, 10.14, 45.81], [1.12, 13.38, 45.81], [6.21, 12.48, 45.81], [0.94, 9.27, 45.81], [4.58, 7.11, 44.11], [2.58, 10.36, 44.1], [4.98, 9.63, 43.98], [2.18, 12.85, 43.99], [5.78, 12.86, 41.92], [1.37, 9.62, 41.92], [6.18, 10.36, 41.8], [0.98, 7.11, 41.79], [2.42, 10.14, 40.09], [4.72, 13.38, 40.09], [2.61, 12.48, 40.09], [4.54, 9.27, 40.09], [0.98, 7.11, 38.39], [6.18, 10.36, 38.38], [1.38, 9.63, 38.26], [5.78, 12.85, 38.27], [2.18, 12.86, 36.18], [4.92, 9.62, 36.19], [2.55, 10.38, 36.07], [4.62, 7.1, 36.05], [6.0, 10.2, 34.41], [1.1, 13.47, 34.41], [6.2, 12.5, 34.4], [0.88, 9.25, 34.44], [4.74, 7.1, 32.61], [2.36, 10.36, 32.68], [4.81, 9.63, 32.6], [2.25, 12.86, 32.6], [5.7, 6.4, 53.42], [1.46, 3.18, 53.42], [6.48, 4.12, 52.76], [0.68, 0.91, 52.75], [2.46, 3.72, 51.57], [4.7, 6.94, 51.57], [2.59, 6.05, 51.53], [4.57, 2.83, 51.52], [0.92, 0.7, 49.77], [6.24, 3.91, 49.76], [1.42, 3.18, 49.72], [5.75, 6.4, 49.72], [2.18, 6.42, 47.64], [4.97, 3.18, 47.64], [2.58, 3.93, 47.51], [4.58, 0.67, 47.51], [6.02, 3.7, 45.81], [1.12, 6.95, 45.81], [6.21, 6.04, 45.81], [0.94, 2.83, 45.81], [4.58, 0.68, 44.11], [2.58, 3.92, 44.1], [4.98, 3.19, 43.98], [2.18, 6.41, 43.99], [5.78, 6.42, 41.92], [1.37, 3.18, 41.92], [6.18, 3.93, 41.8], [0.98, 0.67, 41.79], [2.42, 3.7, 40.09], [4.72, 6.95, 40.09], [2.61, 6.04, 40.09], [4.54, 2.83, 40.09], [0.98, 0.68, 38.39], [6.18, 3.92, 38.38], [1.38, 3.19, 38.26], [5.78, 6.41, 38.27], [2.21, 6.45, 36.18], [4.98, 3.21, 36.18], [2.62, 3.96, 36.12], [4.56, 0.71, 36.1], [6.07, 3.66, 34.37], [1.13, 6.92, 34.36], [6.25, 6.01, 34.38], [0.96, 2.81, 34.51], [4.54, 0.27, 32.49], [2.48, 3.61, 32.64], [4.97, 3.07, 32.57], [2.31, 6.33, 32.6]], "relaxed_positions_A": [[2.48, 18.68, 7.47], [4.63, 10.37, 7.32], [2.42, 6.29, 7.33], [2.98, 3.97, 7.99], [5.3, 15.63, 7.62], [4.66, 0.6, 8.06], [4.36, 12.81, 8.04], [2.75, 16.02, 8.16], [5.07, 2.86, 7.06], [2.02, 13.69, 7.46], [5.8, 6.84, 9.23], [1.23, 9.59, 9.42], [1.25, 2.77, 9.47], [1.19, 6.95, 9.5], [5.76, 9.68, 9.5], [1.43, 19.25, 9.87], [6.25, 16.29, 9.87], [6.12, 12.7, 9.99], [5.99, 19.05, 10.03], [1.54, 16.51, 10.44], [5.13, 3.63, 11.43], [2.16, 12.81, 11.61], [4.76, 6.54, 11.6], [2.56, 3.28, 11.71], [2.27, 10.16, 11.72], [2.17, 6.09, 11.76], [4.66, 13.39, 11.92], [4.6, 16.05, 11.87], [2.92, 0.42, 11.94], [4.71, 9.37, 11.92], [6.08, 18.99, 13.69], [0.73, 10.05, 13.8], [6.27, 6.39, 13.82], [6.08, 3.75, 13.84], [1.41, 15.77, 13.86], [1.29, 0.53, 13.93], [1.05, 12.89, 14.01], [6.03, 16.11, 14.08], [1.4, 3.17, 14.09], [5.69, 13.27, 14.26], [2.24, 6.83, 15.52], [4.87, 9.61, 15.7], [4.67, 2.9, 15.81], [4.79, 6.97, 15.88], [2.23, 9.67, 15.9], [4.98, 0.01, 16.04], [2.41, 16.63, 16.07], [2.53, 12.55, 16.14], [2.33, 19.27, 16.24], [4.96, 16.49, 16.42], [1.51, 3.61, 17.69], [5.8, 12.83, 17.86], [1.17, 6.45, 17.86], [6.15, 3.23, 17.93], [5.92, 10.19, 18.01], [5.79, 6.12, 18.08], [1.12, 13.41, 18.1], [0.93, 16.05, 18.13], [6.48, 0.39, 18.14], [1.12, 9.34, 18.25], [2.48, 18.99, 19.93], [4.33, 10.05, 20.04], [2.67, 6.39, 20.05], [2.48, 3.75, 20.08], [5.01, 15.77, 20.1], [4.89, 0.53, 20.17], [4.65, 12.89, 20.25], [2.43, 16.11, 20.32], [5.0, 3.17, 20.32], [2.09, 13.27, 20.5], [5.84, 6.83, 21.76], [1.27, 9.61, 21.94], [1.07, 2.9, 22.04], [1.19, 6.97, 22.11], [5.83, 9.67, 22.14], [1.38, 0.01, 22.28], [6.01, 16.63, 22.3], [6.14, 12.55, 22.37], [5.93, 19.27, 22.48], [1.36, 16.49, 22.66], [5.12, 3.61, 23.92], [2.2, 12.83, 24.09], [4.77, 6.45, 24.1], [2.55, 3.23, 24.17], [2.31, 10.19, 24.25], [2.19, 6.12, 24.32], [4.72, 13.41, 24.34], [4.53, 16.05, 24.36], [2.87, 0.39, 24.38], [4.73, 9.34, 24.49], [6.08, 18.98, 26.1], [0.72, 10.05, 26.28], [6.26, 6.4, 26.3], [6.08, 3.75, 26.32], [1.4, 15.76, 26.28], [1.27, 0.54, 26.4], [1.05, 12.93, 26.47], [6.03, 16.1, 26.54], [1.4, 3.18, 26.55], [5.68, 13.24, 26.73], [2.23, 6.89, 28.0], [4.88, 9.64, 28.27], [4.72, 2.9, 28.32], [4.78, 7.01, 28.32], [2.23, 9.75, 28.35], [4.96, 19.3, 28.44], [2.38, 16.62, 28.5], [2.48, 12.57, 28.65], [2.33, 19.26, 28.69], [4.94, 16.44, 28.86], [1.62, 3.58, 30.17], [5.72, 12.95, 30.36], [1.14, 6.17, 30.25], [6.39, 2.79, 30.35], [5.99, 10.44, 30.47], [5.75, 5.95, 30.45], [0.99, 13.65, 30.47], [1.0, 16.18, 30.61], [6.35, 0.2, 30.59], [1.06, 9.21, 30.64], [5.7, 19.28, 53.43], [1.46, 16.06, 53.43], [6.48, 17.0, 52.77], [0.68, 13.79, 52.77], [2.46, 16.6, 51.58], [4.7, 0.5, 51.58], [2.59, 18.93, 51.54], [4.57, 15.72, 51.54], [0.93, 13.58, 49.78], [6.24, 16.8, 49.77], [1.42, 16.06, 49.73], [5.75, 19.28, 49.74], [2.19, 19.3, 47.65], [4.98, 16.06, 47.65], [2.58, 16.81, 47.53], [4.59, 13.55, 47.52], [6.03, 16.59, 45.82], [1.12, 0.51, 45.82], [6.21, 18.93, 45.82], [0.95, 15.72, 45.82], [4.58, 13.56, 44.12], [2.58, 16.8, 44.11], [4.98, 16.07, 43.99], [2.18, 19.3, 44.0], [5.79, 19.3, 41.93], [1.37, 16.06, 41.93], [6.18, 16.81, 41.81], [0.98, 13.55, 41.81], [2.43, 16.59, 40.11], [4.73, 0.51, 40.11], [2.61, 18.93, 40.1], [4.55, 15.72, 40.11], [0.98, 13.56, 38.4], [6.18, 16.8, 38.39], [1.38, 16.07, 38.27], [5.78, 19.3, 38.28], [2.22, 19.27, 36.24], [4.99, 16.07, 36.23], [2.59, 16.77, 36.06], [4.56, 13.61, 36.1], [6.01, 16.63, 34.38], [1.17, 0.45, 34.39], [6.24, 18.94, 34.49], [0.95, 15.74, 34.38], [4.69, 13.73, 32.69], [2.69, 16.98, 32.52], [5.04, 16.19, 32.51], [2.09, 0.14, 32.47], [5.7, 12.84, 53.43], [1.46, 9.62, 53.43], [6.48, 10.57, 52.77], [0.68, 7.35, 52.77], [2.46, 10.16, 51.58], [4.7, 13.38, 51.58], [2.59, 12.5, 51.54], [4.57, 9.28, 51.54], [0.93, 7.15, 49.78], [6.24, 10.36, 49.77], [1.42, 9.63, 49.73], [5.75, 12.84, 49.74], [2.19, 12.86, 47.65], [4.98, 9.63, 47.65], [2.58, 10.37, 47.53], [4.59, 7.11, 47.52], [6.03, 10.15, 45.82], [1.12, 13.39, 45.82], [6.21, 12.49, 45.82], [0.95, 9.28, 45.82], [4.58, 7.12, 44.12], [2.58, 10.36, 44.11], [4.98, 9.63, 43.99], [2.18, 12.86, 44.0], [5.79, 12.86, 41.93], [1.37, 9.63, 41.93], [6.18, 10.37, 41.81], [0.98, 7.11, 41.81], [2.43, 10.15, 40.11], [4.73, 13.39, 40.11], [2.61, 12.49, 40.1], [4.55, 9.28, 40.11], [0.98, 7.12, 38.4], [6.18, 10.36, 38.39], [1.38, 9.63, 38.27], [5.78, 12.86, 38.28], [2.17, 12.85, 36.2], [4.94, 9.63, 36.2], [2.56, 10.38, 36.08], [4.63, 7.11, 36.06], [6.02, 10.2, 34.41], [1.09, 13.46, 34.41], [6.2, 12.51, 34.42], [0.89, 9.26, 34.45], [4.75, 7.1, 32.57], [2.35, 10.36, 32.62], [4.81, 9.63, 32.62], [2.26, 12.87, 32.61], [5.7, 6.4, 53.43], [1.46, 3.18, 53.43], [6.48, 4.13, 52.77], [0.68, 0.91, 52.77], [2.46, 3.73, 51.58], [4.7, 6.94, 51.58], [2.59, 6.06, 51.54], [4.57, 2.84, 51.54], [0.93, 0.71, 49.78], [6.24, 3.92, 49.77], [1.42, 3.19, 49.73], [5.75, 6.4, 49.74], [2.19, 6.42, 47.65], [4.98, 3.19, 47.65], [2.58, 3.93, 47.53], [4.59, 0.67, 47.52], [6.03, 3.71, 45.82], [1.12, 6.95, 45.82], [6.21, 6.05, 45.82], [0.95, 2.84, 45.82], [4.58, 0.68, 44.12], [2.58, 3.93, 44.11], [4.98, 3.19, 43.99], [2.18, 6.42, 44.0], [5.79, 6.42, 41.93], [1.37, 3.19, 41.93], [6.18, 3.93, 41.81], [0.98, 0.67, 41.81], [2.43, 3.71, 40.11], [4.73, 6.95, 40.11], [2.61, 6.05, 40.1], [4.55, 2.84, 40.11], [0.98, 0.68, 38.4], [6.18, 3.93, 38.39], [1.38, 3.19, 38.27], [5.78, 6.42, 38.28], [2.21, 6.47, 36.2], [4.97, 3.22, 36.2], [2.61, 3.98, 36.12], [4.58, 0.72, 36.1], [6.08, 3.66, 34.38], [1.13, 6.92, 34.37], [6.25, 6.03, 34.39], [0.96, 2.81, 34.53], [4.55, 0.27, 32.46], [2.48, 3.57, 32.63], [4.98, 3.06, 32.6], [2.31, 6.3, 32.63]], "largest_force_eV_per_A": 0.05}, "run_times": ["structure search with the learned potential PET-MAD and D3 (264 atoms): 858 s on 16 vCPUs (AMD EPYC).", "r²SCAN+rVV10 potentials and edges of a bulk crystal in our DFT code, 2 runs (12 to 30 atoms): 7 to 32 s each on 16 vCPUs (AMD EPYC).", "HSE06 band edges of a bulk crystal in our DFT code (30 atoms): 81 s on 60 vCPUs (Intel Xeon).", "HSE06 band edges of a bulk crystal in our DFT code (12 atoms): 14 s on 16 vCPUs (AMD EPYC).", "r²SCAN+rVV10 relaxation of a slab in our DFT code, 5 runs (120 to 264 atoms): 272 to 1,370 s each on 16 vCPUs (Intel Xeon).", "r²SCAN+rVV10 single point of a slab in our DFT code, 2 runs (264 atoms): 574 to 1,078 s each on 60 vCPUs (Intel Xeon).", "r²SCAN+rVV10 single point of a slab in our DFT code, 3 runs (120 to 144 atoms): 273 to 411 s each on 16 vCPUs (Intel Xeon)."]}